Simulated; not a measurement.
{"material": "One layer of BN on one polar layer of CuBiP₂Se₆, in both of its polarities", "series": ["One layer of a semiconductor on one of CuBiP₂Se₆: the semiconductor, and with it the polar layer's strain changes", "One layer of BN on one polar layer: the polar layer, and with it that layer's strain changes"], "method": "Plane-wave PAW DFT in VASP, with static nuclei and a dipole correction, for a free-standing stack. It's relaxed in r²SCAN+rVV10 at 600 eV and 6×6 k-points, and again in each of rev-vdW-DF2 and optB86b-vdW, on that method's own lattice. The cell has √7×√7 of the semiconductor, on its own lattice, over 1×1 of the polar layer, which is strained to fit it. Their lattices are 19° apart. HSE06-D3(BJ) gives single points on the r²SCAN+rVV10 structures, at 450 eV and 3×3 k-points. Levels are generalised Kohn–Sham ones, on the mesh and the lines of symmetry, or for HSE06 on its mesh and at the main method's edges and valleys. Spin–orbit coupling is left out unless it's named, and starts with spin were tried in r²SCAN+rVV10. Each layer's type of structure is assumed, and it may never have been made in that form. In each polarity, every registry in which the layers share a threefold axis was roughly relaxed in rev-vdW-DF2, with the semiconductor as it is and turned by 60°, and all methods take the lowest. No lower symmetry was tried. The FFT grids are set by hand, so that compared runs share them, and VASP warns wherever one is under its accurate size.", "definitions": "The binding energy is against the layers alone on the same lattice, per area of one interface, and a spacing is between the facing planes of atoms. The potential's step is the electrostatic potential in the vacuum above less that below, and so is positive where the dipole points up. An electron's vacuum level is that much higher below than above. The polarisation is the dipole per area, which is ε₀ times the step. The moved electrons are those that cross the middle of a gap as the layers are put together. A layer's edge is its highest filled or lowest empty state that lies mostly on its atoms, and is null if under 70% of that state does, if it may be a nearly free state, if the filled and empty bands cross, or if none was among the calculated bands.", "known_errors": ["These junctions weren't checked against measurements. The polar layer's strain moves its band edges, and a real junction would have a moiré in its place.", "These methods' gaps, HSE06's included, are usually under a free layer's quasiparticle gap, so they can close the gap, and move charge across it, where a real junction wouldn't.", "That coupling would move an edge on those atoms by tenths of an eV, and usually narrow the gap."], "doubts": ["HSE06-D3(BJ)'s energy between the polarities is probably too large. In the first four junctions with Cu it was about twice r²SCAN+rVV10's, and nearly all from D3's pairwise term."], "layers_from_the_bottom": [{"layer": "CuBiP₂Se₆", "structure": "of CuInP₂S₆'s type", "r²SCAN+rVV10": {"own_lattice_constant_A": 6.558, "strain_percent": 0.77, "size_of_its_own_step_V": 0.28}}, {"layer": "BN", "structure": "a flat honeycomb", "r²SCAN+rVV10": {"own_lattice_constant_A": 2.498, "strain_percent": 0.0, "size_of_its_own_step_V": 0.0}}], "polarities": {"its dipole towards the semiconductor, which lies on its side with the Cu": {"rev-vdW-DF2's_rough_energy_in_each_registry_meV_per_A2": [0.0, 0.04, 0.42, 0.44, 0.74, 0.77], "binding_energy_meV_per_A2": {"r²SCAN+rVV10": 15.45}, "spacing_A": {"r²SCAN+rVV10": 3.44, "rev-vdW-DF2": 3.42, "optB86b-vdW": 3.41}, "potential's_step_V": {"r²SCAN+rVV10": 0.436, "rev-vdW-DF2": 0.479, "optB86b-vdW": 0.485, "HSE06-D3(BJ)": 0.44}, "electrons_moved_up_to_the_semiconductor_1e12_per_cm2": {"r²SCAN+rVV10": [-5.83]}, "gap_eV": {"r²SCAN+rVV10": 1.647, "rev-vdW-DF2": 1.163, "optB86b-vdW": 1.179, "HSE06": 2.195}, "valence_and_conduction_edges_against_the_vacuum_above_eV": {"r²SCAN+rVV10": [-5.599, -3.952], "rev-vdW-DF2": [-5.558, -4.395], "optB86b-vdW": [-5.516, -4.338], "HSE06": [-5.924, -3.729]}, "their_places_in_the_common_cell's_folded_zone": {"r²SCAN+rVV10": ["0.50 of the way from Γ to M, with 100% and 0% on the layers from the bottom", "Γ, with 99% and 1% on the layers from the bottom"], "HSE06": ["0.50 of the way from Γ to M, with 100% and 0% on the layers from the bottom", "Γ, with 100% and 0% on the layers from the bottom"]}, "alignment": {"r²SCAN+rVV10": "straddling, with the valence edge on the polar layer and the conduction edge on the polar layer", "rev-vdW-DF2": "straddling, with the valence edge on the polar layer and the conduction edge on the polar layer", "optB86b-vdW": "straddling, with the valence edge on the polar layer and the conduction edge on the polar layer", "HSE06": "straddling, with the valence edge on the polar layer and the conduction edge on the polar layer"}, "semiconductor's_valence_and_conduction_edges_over_the_polar_layer's_eV": {"r²SCAN+rVV10": [-0.47, null], "rev-vdW-DF2": [-0.454, 3.023], "optB86b-vdW": [-0.462, 3.002], "HSE06": [-0.676, 3.138]}, "semiconductor's_edges_against_the_vacuum_below_the_polar_layer_eV": {"r²SCAN+rVV10": [-6.505, null], "rev-vdW-DF2": [-6.492, -1.852], "optB86b-vdW": [-6.463, -1.821], "HSE06": [-7.04, -1.031]}}, "its dipole away from the semiconductor, which lies on its side without the Cu": {"rev-vdW-DF2's_rough_energy_in_each_registry_meV_per_A2": [0.0, 0.08, 0.39, 0.39, 0.67, 0.75], "binding_energy_meV_per_A2": {"r²SCAN+rVV10": 14.65}, "spacing_A": {"r²SCAN+rVV10": 3.48, "rev-vdW-DF2": 3.45, "optB86b-vdW": 3.44}, "potential's_step_V": {"r²SCAN+rVV10": -0.147, "rev-vdW-DF2": -0.126, "optB86b-vdW": -0.12, "HSE06-D3(BJ)": -0.135}, "electrons_moved_up_to_the_semiconductor_1e12_per_cm2": {"r²SCAN+rVV10": [-5.37]}, "gap_eV": {"r²SCAN+rVV10": 1.639, "rev-vdW-DF2": 1.148, "optB86b-vdW": 1.163, "HSE06": 2.192}, "valence_and_conduction_edges_against_the_vacuum_above_eV": {"r²SCAN+rVV10": [-5.874, -4.235], "rev-vdW-DF2": [-5.849, -4.701], "optB86b-vdW": [-5.803, -4.64], "HSE06": [-6.207, -4.014]}, "their_places_in_the_common_cell's_folded_zone": {"r²SCAN+rVV10": ["0.50 of the way from Γ to M, with 99% and 1% on the layers from the bottom", "Γ, with 100% and 0% on the layers from the bottom"], "HSE06": ["0.50 of the way from Γ to M, with 99% and 1% on the layers from the bottom", "Γ, with 100% and 0% on the layers from the bottom"]}, "alignment": {"r²SCAN+rVV10": "straddling, with the valence edge on the polar layer and the conduction edge on the polar layer", "rev-vdW-DF2": "straddling, with the valence edge on the polar layer and the conduction edge on the polar layer", "optB86b-vdW": "straddling, with the valence edge on the polar layer and the conduction edge on the polar layer", "HSE06": "straddling, with the valence edge on the polar layer and the conduction edge on the polar layer"}, "semiconductor's_valence_and_conduction_edges_over_the_polar_layer's_eV": {"r²SCAN+rVV10": [-0.201, 3.593], "rev-vdW-DF2": [-0.173, 3.382], "optB86b-vdW": [-0.188, 3.356], "HSE06": [-0.397, 3.522]}, "semiconductor's_edges_against_the_vacuum_below_the_polar_layer_eV": {"r²SCAN+rVV10": [-5.928, -0.495], "rev-vdW-DF2": [-5.895, -1.192], "optB86b-vdW": [-5.87, -1.163], "HSE06": [-6.469, -0.358]}}}, "changes_as_the_dipole_turns_towards_the_semiconductor": {"energy_meV_per_A2": {"r²SCAN+rVV10": -0.8, "rev-vdW-DF2": -0.69, "optB86b-vdW": -0.74, "HSE06-D3(BJ)": -1.6}, "methods_agree_on_the_lower_polarity": "yes", "potential's_step_V": {"r²SCAN+rVV10": 0.583, "rev-vdW-DF2": 0.606, "optB86b-vdW": 0.605, "HSE06-D3(BJ)": 0.575}, "mean_electrostatic_potential_at_the_semiconductor's_atoms_over_the_polar_layer's_V": {"r²SCAN+rVV10": 0.3, "rev-vdW-DF2": 0.312, "optB86b-vdW": 0.31, "HSE06": 0.294}, "semiconductor's_valence_edge_over_the_polar_layer's_eV": {"r²SCAN+rVV10": -0.269, "rev-vdW-DF2": -0.281, "optB86b-vdW": -0.273, "HSE06": -0.28, "methods_agree_on_the_sign": "yes"}, "semiconductor's_conduction_edge_over_the_polar_layer's_eV": {"rev-vdW-DF2": -0.359, "optB86b-vdW": -0.354, "HSE06": -0.384, "methods_agree_on_the_sign": "yes"}}, "r²SCAN+rVV10_structure_with_the_dipole_towards_the_semiconductor": {"cell_A": [[5.7234, -3.3044, 0.0], [5.7234, 3.3044, 0.0], [0.0, 0.0, 21.0]], "fractional_positions": {"Cu": "0.0000 0.0000 0.4830", "Bi": "0.3333 0.3333 0.4034", "P": "0.6667 0.6667 0.4687; 0.6667 0.6667 0.3608", "Se": "0.6530 0.9918 0.5029; 0.3277 0.9580 0.3331; 0.3552 0.6530 0.5029; 0.7143 0.3277 0.3331; 0.9918 0.3552 0.5029; 0.9580 0.7143 0.3331", "N": "0.4286 0.8572 0.6667; 0.5714 0.1429 0.6675; 0.7142 0.4286 0.6667; 0.8572 0.7142 0.6667; 0.0000 0.0000 0.6658; 0.1429 0.2856 0.6675; 0.2856 0.5714 0.6675", "B": "0.6191 0.9048 0.6668; 0.7618 0.1906 0.6666; 0.9048 0.4762 0.6668; 0.0476 0.7618 0.6666; 0.1906 0.0476 0.6666; 0.3333 0.3333 0.6675; 0.4762 0.6191 0.6668"}}, "run_times": ["r²SCAN+rVV10 relaxation in VASP, 2 runs (2 atoms): 38 to 69 s each on 8 vCPUs (AMD EPYC).", "r²SCAN+rVV10 relaxation in VASP, 4 runs (10 atoms): 588 to 2,035 s each on 16 vCPUs (AMD EPYC).", "rev-vdW-DF2 relaxation in VASP (2 atoms): 56 s on 8 vCPUs (AMD EPYC).", "rev-vdW-DF2 relaxation in VASP, 2 runs (10 atoms): 649 to 658 s each on 16 vCPUs (AMD EPYC, Intel Xeon).", "rev-vdW-DF2 relaxation in VASP, 14 runs (24 atoms): 234 to 780 s each on 32 vCPUs (AMD EPYC, Intel Xeon).", "r²SCAN+rVV10 relaxation in VASP, 2 runs (24 atoms): 838 to 1,417 s each on 32 vCPUs (AMD EPYC).", "r²SCAN+rVV10 single point and bands in VASP, 2 runs (24 atoms): 606 to 932 s each on 32 vCPUs (AMD EPYC).", "r²SCAN+rVV10 single points in VASP (14 atoms): 263 s on 16 vCPUs (AMD EPYC).", "rev-vdW-DF2 single point and bands in VASP, 2 runs (24 atoms): 428 to 689 s each on 32 vCPUs (AMD EPYC, Intel Xeon).", "rev-vdW-DF2 single point and bands with spin–orbit coupling in VASP, 2 runs (24 atoms): 1,514 to 1,997 s each on 32 vCPUs (AMD EPYC).", "rev-vdW-DF2 single points in VASP (14 atoms): 120 s on 16 vCPUs (AMD EPYC).", "optB86b-vdW relaxation in VASP (2 atoms): 58 s on 8 vCPUs (AMD EPYC).", "optB86b-vdW relaxation in VASP, 2 runs (10 atoms): 599 to 1,061 s each on 16 vCPUs (AMD EPYC).", "optB86b-vdW relaxation in VASP, 2 runs (24 atoms): 364 to 799 s each on 32 vCPUs (AMD EPYC, Intel Xeon).", "optB86b-vdW single point and bands in VASP, 2 runs (24 atoms): 476 to 609 s each on 32 vCPUs (AMD EPYC).", "optB86b-vdW single points in VASP (14 atoms): 185 s on 16 vCPUs (AMD EPYC).", "r²SCAN+rVV10 single points with spin in VASP, 2 runs (24 atoms): 683 to 767 s each on 32 vCPUs (AMD EPYC).", "r²SCAN+rVV10 single points of the layers, together and alone, in VASP, 2 runs (24 atoms): 670 to 729 s each on 32 vCPUs (Intel Xeon).", "HSE06-D3(BJ) single point in VASP, 2 runs (24 atoms): 656 to 722 s each on 32 vCPUs (AMD EPYC)."]}